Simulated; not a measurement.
{"formula": "Tb4OsBr4", "space_group": "C2/c", "property": "effective masses", "method": {"name": "r²SCAN+rVV10 without spin–orbit coupling or phonons, as the bare bands' conductivity masses, averaged over each edge's carriers at 300 K", "program": "Our DFT code and BoltzTraP2 26.3.1", "known_error": "We have no test on the edges of a gap that may lie between d levels, whose masses depend strongly on the functional."}, "notes": ["A carrier's mass is the harmonic mean over directions.", "The distance to the next band is the least at one k-point, among the states within 0.1 eV of the edge.", "Spin–orbit coupling on its heavy atoms can change the masses markedly.", "Real 4f levels, which are left out, can lie within the gap, and then take the place of a band edge.", "Coordinates of k are in the reciprocal axes of the conventional cell.", "The remaining notes are on the crystal's structure and ground state.", "Tb is calculated as trivalent, with its 4f electrons held in the core, so their moment and levels are left out. Its PAW file is pslibrary's, regenerated with an added f projector that was set by agreement with VASP.", "With spin–orbit coupling a gap in r²SCAN+rVV10 is usually too narrow, so it needn't be nearer the real one than the gap without.", "The ground state's values with spin–orbit coupling are our DFT code's without it, plus the changes that VASP finds in r²SCAN, since our DFT code can't add it with our PAW files that hold 4f electrons in the core."], "caution": "The crystal's structure or ground state is in some doubt; see the notes after the results.", "values": {"electron_mass_mₑ": 2.6, "electron_masses_by_direction_mₑ": {"at 6° from the normal to the ab plane": 1.5, "at 6° from a": 3.5, "along b": 5.9}, "electron_density_of_states_mass_mₑ": 6.5, "effective_density_of_conduction_states_at_300_K_per_cm3": 4.2e+20, "conduction_bottom_at": "near k = (0.44, 0, 0.01)", "distance_to_the_next_conduction_band_eV": 0.0, "hole_mass_mₑ": 1.9, "hole_masses_by_direction_mₑ": {"along c": 0.67, "along a": 38, "along b": 43}, "hole_density_of_states_mass_mₑ": 5.2, "effective_density_of_valence_states_at_300_K_per_cm3": 3e+20, "valence_top_at": "zone-boundary point k = (1, 0, 0)", "distance_to_the_next_valence_band_eV": 0.0}, "structure": {"cell": {"a": 12.574, "b": 12.449, "c": 6.536, "beta": 90.89}, "sites": [["Tb", "8f", 0.0766, 0.1757, 0.4906], ["Tb", "8f", 0.1744, 0.0767, 0.009], ["Os", "4e", 0, 0.9952, 0.25], ["Br", "8f", 0.1168, 0.3038, 0.0867], ["Br", "8f", 0.1952, 0.3884, 0.5888]], "relaxed_in": "r²SCAN+rVV10", "starting_structure": "a guess, made by putting other elements into another crystal's structure, and relaxing or resizing it with learned potentials"}, "ground_state": {"method": "r²SCAN+rVV10", "program": "our DFT code", "energy_above_hull_meV_per_atom": 0, "magnetic_order_without_4f_moments": "none"}, "notes_on_the_results": {"notes": ["The remaining notes are on the crystal's structure and ground state.", "The ground state's band edges weren't searched for again with spin–orbit coupling, so its gap with that may be too wide.", "At its size, the gap in r²SCAN+rVV10 is typically 20 to 40% too narrow, by our tests, and can be under half the real one."]}, "run_times": {"this_property": ["Our DFT code, r²SCAN+rVV10 single point with band energies, 7 runs (18 atoms, 48 k-points): from 11 s (bands at 1 k-point) to 98 s (bands at 320 k-points) on 16 vCPUs (Intel Xeon), summing to 5.1 min.", "BoltzTraP2, band interpolation and Boltzmann transport (18 atoms, 10 bands, 535 irreducible k-points): 20 s on 4 vCPUs (Intel Xeon).", "Together these used 83 vCPU-minutes."]}}